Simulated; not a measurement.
{"material": "Pmc2₁ AlGaN₂(010) [wurtzite (10-10)] on Pna2₁ MgSiN₂(100)", "family": "junctions of semiconductors and insulators", "design": {"substrate": "MgSiN2", "film": "AlGaN2", "fit": 1}, "method": "One abrupt interface between two stoichiometric slabs in vacuum, at 0 K, with the film strained to the substrate. Indices are on the axes of each space group's standard setting. Each crystal was relaxed beforehand in r²SCAN+rVV10 in VASP. The learned potential PET-MAD ranked its faces and endings, and with D3 chose the arrangement, and but for magnetic metals and some other magnets set the film's thinning and inner displacements and each slab's far face, which DFT holds as they are. r²SCAN+rVV10 in our DFT code (PAW, 480 eV, dipole correction) relaxed up to 6 Å on each side of the interface, and the same atoms of each slab alone, for up to three pairs of endings. The values are those of the pair with the highest work of separation less the cost of its two cuts, which is the potential's less what the bare slabs gain in DFT. Band edges are those of the unstrained bulk crystals in HSE06, plus any spin–orbit shift from r²SCAN in VASP, lined up by the atoms' potentials in each slab's middle, and followed to the interface along any field there.", "check_against_measurements": {"summary": "The valence offsets were compared with published measurements on 103 pairs, whatever face was measured, and the conduction offsets on 40, many of them derived from measured gaps. They were 0.91 and 0.93 eV off (root mean square). Half of the valence offsets were within 0.38 eV, but 19 missed by over 1 eV, and the worst by 3.9 eV. Sorted afterwards, those with a face that is said to be made neutral by a partly filled plane, or with a warning of a field, did no better than predicting no change, and those with a gap of over 6 eV were about 1.2 eV off. The work and the dipole are unchecked. About a fifth of the library was added after this comparison: most of its magnets, ordered alloys and semimetals, every crystal of over 24 atoms, and those with Pr, Nd or a noble gas.", "properties": {"valence offset": {"bar": "missed, with a mean error in a change of 0.92 eV, against a bar of 0.35 and 1.76 for predicting no change", "least_change_taken_as_resolved": "0.95 eV"}, "conduction offset": {"bar": "missed, with a mean error in a change of 0.70 eV, against a bar of 0.35 and 1.42 for predicting no change", "least_change_taken_as_resolved": "0.95 eV"}}}, "warnings": ["Under this face, AlGaN₂'s ordered cell has planes with unlike shares of Ga and Al, where a random alloy's are alike. So its bare levels and the values belong to this ordering and ending, and needn't be the alloy's.", "AlGaN₂ is a small ordered cell, which stands for a crystal whose mixed atoms are usually disordered. Its gap and band edges may differ from a random one's by a few tenths of an eV.", "Nothing tests how far the two crystals would react in time, or whether this interface could be grown. Other faces, endings or oxygen contents can give very different values."], "substrate": {"formula": "MgSiN2", "space_group": "Pna2_1", "lattice_lengths_A": [5.261, 6.445, 4.974], "face": "(100)", "cells_in_the_ending": 1, "outer_planes_before_relaxing": "MgSiN, N at 0.3 Å, MgSiN at 0.9 Å, N at 1.1 Å", "on_the_relaxed_bare_face": "each element's outermost atom lies at a depth of 0.0 Å for N, 0.0 Å for Mg and 0.6 Å for Si", "hse06_gap_eV": 5.59, "r2scan_rvv10_gap_without_spin_orbit_coupling_eV": 4.77, "spin_orbit_coupling_included": false, "bare_ionisation_energy_eV": 6.37, "bare_electron_affinity_eV": 0.78}, "film": {"formula": "AlGaN2", "space_group": "Pmc2_1", "lattice_lengths_A": [3.141, 5.435, 5.088], "face": "(010)", "cells_in_the_ending": 1, "outer_planes_before_relaxing": "GaN, AlN at 0.9 Å, AlN at 2.7 Å", "on_the_relaxed_bare_face": "each element's outermost atom lies at a depth of 0.0 Å for N, 0.2 Å for Ga and 0.7 Å for Al", "note": "The lattice lengths are the unstrained crystal's, and the bare levels the strained film's.", "hse06_gap_eV": 4.39, "r2scan_rvv10_gap_without_spin_orbit_coupling_eV": 3.55, "spin_orbit_coupling_included": true, "bare_ionisation_energy_eV": 6.78, "bare_electron_affinity_eV": 2.39}, "fit": "2 cells of AlGaN₂(010) on 1 of MgSiN₂(100), with [001] along [001], in 32.1 Å² and 120 atoms; the film is strained by +2.6% and −2.2% in the plane and −0.2% along its normal", "values": {"valence_offset_eV": 0.28, "conduction_offset_eV": -0.92, "work_of_separation_J_per_m2": 4.07, "shortest_distance_across_A": 1.79, "interface_dipole_eV": 0.69, "alignment": "straddling (type I), with the lower conduction edge in AlGaN₂ and the higher valence edge in AlGaN₂"}, "standard_errors": {}, "definitions": {"valence_offset_eV": "The film's valence edge less the substrate's.", "conduction_offset_eV": "The film's conduction edge less the substrate's.", "work_of_separation_J_per_m2": "The energy to part the interface into two relaxed slabs, with the film still strained.", "shortest_distance_across_A": "The shortest distance between an atom of the substrate and one of the film.", "interface_dipole_eV": "How far joining raises the film's levels against the substrate's, from where a common vacuum level puts them."}, "search": ["the learned potential PET-MAD, with D3's dispersion, relaxed 32 placings, and has a work of separation of 4.08 J/m² for this one", "MgSiN₂ ends, before relaxing and in one cell of its face, in MgSiN, N at 0.3 Å, MgSiN at 0.9 Å, N at 1.1 Å", "AlGaN₂ ends, before relaxing and in one cell of its face, in GaN, AlN at 0.9 Å, AlN at 2.7 Å", "AlGaN₂'s indices are on its ordered cell's axes, and its (010) is the (10-10) face of its parent wurtzite"], "other_endings": [], "bonding": "shortest distance across 1.79 Å (N–Si, the film's atom first); contacts within 1.17 times their covalent radii and 0.7 Å of both atoms' shortest: N–Si 3.1 per nm² at 1.79 Å, Ga–N 6.2 per nm² at 1.91–1.99 Å, N–Mg 3.1 per nm² at 2.02 Å", "structure": {"cell_A": [[4.974, 0.0, 0.0], [0.0, 6.445, 0.0], [0.0, 0.0, 51.84]], "symbols": "N Mg Si N N Si Mg N N Mg Si N N Si Mg N N Mg Si N N Si Mg N N Mg Si N N Si Mg N N Mg Si N N Si Mg N N Mg Si N N Si Mg N N Mg Si N N Si Mg N Ga N Al N N Al N Ga Ga N Al N N Al N Ga Ga N Al N N Al N Ga Ga N Al N N Al N Ga Ga N Al N N Al N Ga Ga N Al N N Al N Ga Ga N Al N N Al N Ga Ga N Al N N Al N Ga", "substrate_atoms": 56, "positions_from_the_learned_potential_A": [[0.39, 5.49, 6.77], [2.4, 5.61, 6.81], [2.31, 2.47, 7.33], [0.69, 2.6, 7.12], [3.2, 3.86, 7.56], [4.96, 4.11, 7.62], [4.97, 0.76, 7.67], [2.89, 0.97, 7.87], [0.36, 4.2, 9.39], [2.49, 4.06, 9.56], [2.41, 0.79, 9.59], [0.7, 0.61, 9.68], [3.19, 5.84, 10.21], [4.92, 5.63, 10.3], [4.97, 2.42, 10.37], [2.87, 2.22, 10.5], [0.38, 5.44, 12.0], [2.48, 5.65, 12.13], [2.42, 2.41, 12.2], [0.69, 2.61, 12.31], [3.18, 3.84, 12.83], [4.91, 4.03, 12.94], [4.97, 0.79, 13.01], [2.87, 1.0, 13.14], [0.38, 4.22, 14.63], [2.48, 4.01, 14.76], [2.42, 0.81, 14.83], [0.69, 0.62, 14.94], [3.18, 5.83, 15.46], [4.91, 5.64, 15.57], [4.97, 2.43, 15.64], [2.87, 2.22, 15.77], [0.38, 5.44, 17.26], [2.48, 5.65, 17.39], [2.42, 2.41, 17.46], [0.69, 2.61, 17.57], [3.18, 3.84, 18.09], [4.91, 4.03, 18.2], [4.97, 0.79, 18.27], [2.87, 1.0, 18.4], [0.38, 4.23, 19.88], [2.47, 4.02, 20.0], [2.43, 0.82, 20.09], [0.7, 0.6, 20.21], [3.18, 5.83, 20.7], [4.91, 5.62, 20.84], [4.97, 2.43, 20.87], [2.86, 2.26, 21.01], [0.35, 5.4, 22.54], [2.47, 5.62, 22.62], [2.4, 2.37, 22.7], [0.68, 2.6, 22.77], [3.15, 3.81, 23.45], [4.92, 3.98, 23.48], [4.93, 0.8, 23.5], [2.86, 0.94, 23.51], [4.73, 4.04, 44.87], [2.93, 4.04, 45.07], [2.41, 5.66, 44.33], [0.53, 5.66, 44.23], [3.0, 5.66, 42.48], [4.87, 5.66, 42.41], [0.46, 4.04, 41.61], [2.41, 4.05, 41.58], [4.89, 4.04, 39.73], [2.94, 4.05, 39.69], [2.4, 5.66, 38.84], [0.52, 5.65, 38.81], [3.0, 5.65, 37.06], [4.88, 5.66, 37.03], [0.45, 4.05, 36.18], [2.4, 4.04, 36.14], [4.89, 4.04, 34.31], [2.94, 4.05, 34.27], [2.4, 5.66, 33.42], [0.52, 5.65, 33.39], [3.0, 5.65, 31.64], [4.88, 5.66, 31.61], [0.45, 4.05, 30.76], [2.4, 4.04, 30.72], [4.88, 4.05, 28.9], [2.94, 4.05, 28.86], [2.39, 5.65, 28.0], [0.51, 5.63, 27.98], [3.0, 5.63, 26.2], [4.89, 5.68, 26.2], [0.44, 4.07, 25.2], [2.43, 4.01, 25.31], [4.73, 0.82, 44.87], [2.93, 0.82, 45.07], [2.41, 2.43, 44.33], [0.53, 2.43, 44.23], [3.0, 2.43, 42.48], [4.87, 2.43, 42.41], [0.46, 0.82, 41.61], [2.41, 0.82, 41.58], [4.89, 0.82, 39.73], [2.94, 0.83, 39.69], [2.4, 2.44, 38.84], [0.52, 2.43, 38.81], [3.0, 2.43, 37.06], [4.88, 2.44, 37.03], [0.45, 0.83, 36.18], [2.4, 0.82, 36.14], [4.89, 0.82, 34.31], [2.94, 0.83, 34.27], [2.4, 2.44, 33.42], [0.52, 2.43, 33.39], [3.0, 2.43, 31.64], [4.88, 2.44, 31.61], [0.45, 0.83, 30.76], [2.4, 0.82, 30.72], [4.89, 0.82, 28.88], [2.94, 0.81, 28.84], [2.39, 2.44, 28.02], [0.51, 2.46, 27.98], [3.01, 2.45, 26.26], [4.89, 2.42, 26.2], [0.46, 0.82, 25.45], [2.37, 0.84, 25.35]], "relaxed_positions_A": [[0.39, 5.49, 6.77], [2.4, 5.61, 6.81], [2.31, 2.47, 7.33], [0.69, 2.6, 7.12], [3.2, 3.86, 7.56], [4.96, 4.11, 7.62], [4.97, 0.76, 7.67], [2.89, 0.97, 7.87], [0.36, 4.2, 9.39], [2.49, 4.06, 9.56], [2.41, 0.79, 9.59], [0.7, 0.61, 9.68], [3.19, 5.84, 10.21], [4.92, 5.63, 10.3], [4.97, 2.42, 10.37], [2.87, 2.22, 10.5], [0.38, 5.44, 12.0], [2.48, 5.65, 12.13], [2.42, 2.41, 12.2], [0.69, 2.61, 12.31], [3.18, 3.84, 12.83], [4.91, 4.03, 12.94], [4.97, 0.79, 13.01], [2.87, 1.0, 13.14], [0.38, 4.22, 14.63], [2.48, 4.01, 14.76], [2.42, 0.81, 14.83], [0.69, 0.62, 14.94], [3.18, 5.83, 15.46], [4.91, 5.64, 15.57], [4.97, 2.43, 15.64], [2.87, 2.22, 15.77], [0.38, 5.44, 17.26], [2.48, 5.65, 17.39], [2.42, 2.41, 17.46], [0.69, 2.61, 17.57], [3.18, 3.84, 18.09], [4.91, 4.03, 18.2], [4.97, 0.79, 18.27], [2.87, 1.0, 18.4], [0.38, 4.23, 19.88], [2.47, 4.03, 19.99], [2.43, 0.82, 20.09], [0.7, 0.6, 20.22], [3.18, 5.83, 20.71], [4.91, 5.62, 20.84], [4.96, 2.43, 20.88], [2.87, 2.26, 21.01], [0.36, 5.4, 22.55], [2.46, 5.62, 22.62], [2.4, 2.37, 22.7], [0.68, 2.6, 22.79], [3.15, 3.81, 23.47], [4.91, 3.98, 23.49], [4.93, 0.8, 23.51], [2.86, 0.94, 23.51], [4.72, 4.04, 44.89], [2.92, 4.04, 45.09], [2.4, 5.65, 44.35], [0.53, 5.65, 44.25], [2.99, 5.66, 42.5], [4.87, 5.66, 42.42], [0.45, 4.04, 41.62], [2.41, 4.05, 41.59], [4.88, 4.04, 39.75], [2.93, 4.05, 39.71], [2.39, 5.66, 38.86], [0.51, 5.65, 38.83], [3.0, 5.65, 37.08], [4.87, 5.66, 37.05], [0.44, 4.05, 36.2], [2.39, 4.04, 36.16], [4.88, 4.04, 34.32], [2.93, 4.05, 34.28], [2.39, 5.66, 33.43], [0.51, 5.65, 33.4], [3.0, 5.65, 31.65], [4.87, 5.66, 31.62], [0.44, 4.05, 30.77], [2.39, 4.04, 30.73], [4.87, 4.05, 28.91], [2.93, 4.05, 28.87], [2.39, 5.64, 28.0], [0.51, 5.63, 27.99], [3.0, 5.63, 26.21], [4.88, 5.67, 26.2], [0.44, 4.07, 25.21], [2.42, 4.01, 25.31], [4.72, 0.82, 44.89], [2.92, 0.82, 45.09], [2.4, 2.43, 44.35], [0.53, 2.43, 44.25], [2.99, 2.43, 42.5], [4.87, 2.43, 42.42], [0.45, 0.82, 41.62], [2.41, 0.82, 41.59], [4.88, 0.82, 39.75], [2.93, 0.82, 39.71], [2.39, 2.43, 38.86], [0.51, 2.43, 38.83], [3.0, 2.43, 37.08], [4.87, 2.43, 37.05], [0.44, 0.82, 36.2], [2.39, 0.82, 36.16], [4.88, 0.82, 34.32], [2.93, 0.82, 34.28], [2.39, 2.43, 33.43], [0.51, 2.43, 33.4], [3.0, 2.43, 31.65], [4.87, 2.43, 31.62], [0.44, 0.82, 30.77], [2.39, 0.82, 30.73], [4.88, 0.82, 28.89], [2.93, 0.81, 28.86], [2.39, 2.44, 28.03], [0.51, 2.46, 27.99], [3.01, 2.46, 26.27], [4.88, 2.42, 26.2], [0.46, 0.82, 25.47], [2.37, 0.84, 25.36]], "largest_force_eV_per_A": 0.075}, "run_times": ["structure search with the learned potential PET-MAD and D3 (120 atoms): 346 s on 16 vCPUs (AMD EPYC).", "r²SCAN+rVV10 potentials and edges of a bulk crystal in our DFT code, 2 runs (8 to 16 atoms): 5 to 6 s each on 16 vCPUs (AMD EPYC).", "HSE06 band edges of a bulk crystal in our DFT code, 2 runs (8 to 16 atoms): 7 to 16 s each on 16 vCPUs (AMD EPYC).", "r²SCAN+rVV10 relaxation of a slab in our DFT code, 3 runs (56 to 120 atoms): 38 to 139 s each on 16 vCPUs (AMD EPYC).", "r²SCAN+rVV10 single point of a slab in our DFT code, 3 runs (56 to 120 atoms): 20 to 50 s each on 16 vCPUs (AMD EPYC)."]}